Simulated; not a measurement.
{"series": "Adsorption of compounds of Ru on bare monoclinic ZrO₂(-111), beyond DFT", "what_changes": "the ligands", "about": "These values are gathered from the members' own records, and the series may have further members that aren't given here. A pair of members is compared in the methods that have both. The methods disagree on it if two put it in opposite orders, each by more than any stated margin, and it's otherwise too close to tell if one is within that margin. Signs are counted likewise. A percentage is null where the mean size is within the margin. Agreement between methods doesn't show that they're right.", "quantities": [{"quantity": "adsorption energy, in eV", "methods_and_checks": ["Plane-wave PAW DFT, with one adsorbate in a periodic slab's cell. A learned potential proposed the poses, r²SCAN+rVV10 relaxed the best, and the other functionals took its lowest structure, which they relaxed again on metals and left as it was elsewhere, so another form may be lower in them. Each value is for the lowest structure found in which the adsorbate stays whole, counted from the clean slab and the free adsorbate, and is negative for binding. A member that reacted in every start, or in effect in its lowest structure, is missing. Reactions weren't searched for and no barrier was calculated, so a member with no remark on a lower product may be only metastable too. Members can also differ in their cell, as each one's coverage shows, and unlike surfaces in their slab's thickness and in how fully they're ended. The methods beyond DFT are single points on r²SCAN+rVV10's structures. The RPA takes the whole slab and PBEsol's orbitals, and rSE adds renormalised single excitations. A CCSD(T)-corrected value is RPA+rSE's on the slab, or failing that r²SCAN+rVV10's, plus CCSD(T)'s difference from it on a capped cluster."], "members": [{"member": "RuO4", "note": "0.8 per nm²; O bonded to the surface's Zr at 2.36 Å; in r²SCAN+rVV10 its class is unchecked against measurements; in RPA+rSE its class is unchecked against measurements", "RPA+rSE": -1.59, "RPA": -1.02, "r²SCAN+rVV10": -1.33, "rev-vdW-DF2": -1.01, "RPBE-D3": -0.7, "HSE06-D3": -1.11, "ωB97M-V": -1.04}, {"member": "RuCp2", "note": "0.8 per nm²; C partly bonded to the surface's Zr at 3.06 Å; in r²SCAN+rVV10 its class is unchecked against measurements; in RPA+rSE its class is unchecked against measurements", "RPA+rSE": -0.93, "RPA": -0.73, "r²SCAN+rVV10": -0.92, "rev-vdW-DF2": -0.72, "RPBE-D3": -0.76, "HSE06-D3": -1.04, "ωB97M-V": -1.0}], "agreement": {"margin": 0.05, "all methods": {"on_each_member's_sign": {"agree": 2, "disagree": 0}, "on_each_pair's_order": {"agree": 0, "disagree": 1}}, "RPA against RPA+rSE": {"on_each_member's_sign": {"agree": 2, "disagree": 0}, "on_each_pair's_order": {"agree": 1, "disagree": 0}, "mean_difference": 0.385, "mean_absolute_difference_as_percent_of_the_mean_size": 30.6, "mean_absolute_difference_in_changes_between_members_as_percent_of_their_mean_size": 56.1}, "r²SCAN+rVV10 against RPA+rSE": {"on_each_member's_sign": {"agree": 2, "disagree": 0}, "on_each_pair's_order": {"agree": 1, "disagree": 0}, "mean_difference": 0.135, "mean_absolute_difference_as_percent_of_the_mean_size": 10.7, "mean_absolute_difference_in_changes_between_members_as_percent_of_their_mean_size": 37.9}, "rev-vdW-DF2 against RPA+rSE": {"on_each_member's_sign": {"agree": 2, "disagree": 0}, "on_each_pair's_order": {"agree": 1, "disagree": 0}, "mean_difference": 0.395, "mean_absolute_difference_as_percent_of_the_mean_size": 31.3, "mean_absolute_difference_in_changes_between_members_as_percent_of_their_mean_size": 56.1}, "RPBE-D3 against RPA+rSE": {"on_each_member's_sign": {"agree": 2, "disagree": 0}, "on_each_pair's_order": {"agree": 0, "disagree": 1}, "mean_difference": 0.53, "mean_absolute_difference_as_percent_of_the_mean_size": 42.1, "mean_absolute_difference_in_changes_between_members_as_percent_of_their_mean_size": 109.1}, "HSE06-D3 against RPA+rSE": {"on_each_member's_sign": {"agree": 2, "disagree": 0}, "on_each_pair's_order": {"agree": 1, "disagree": 0}, "mean_difference": 0.185, "mean_absolute_difference_as_percent_of_the_mean_size": 23.4, "mean_absolute_difference_in_changes_between_members_as_percent_of_their_mean_size": 89.4}, "ωB97M-V against RPA+rSE": {"on_each_member's_sign": {"agree": 2, "disagree": 0}, "on_each_pair's_order": {"agree": 0, "disagree": 0, "too_close_to_tell": 1}, "mean_difference": 0.24, "mean_absolute_difference_as_percent_of_the_mean_size": 24.6, "mean_absolute_difference_in_changes_between_members_as_percent_of_their_mean_size": 93.9}}}]}